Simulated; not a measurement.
{"material": "I-42d AgAlSe₂(101) on F-43m NbFeSb(110)", "family": "junctions of semiconductors and insulators", "design": {"substrate": "NbFeSb", "film": "AgAlSe2", "fit": 1}, "method": "One abrupt interface between two stoichiometric slabs in vacuum, at 0 K, with the film strained to the substrate. Indices are on the axes of each space group's standard setting. Each crystal was relaxed beforehand in r²SCAN+rVV10 in VASP. The learned potential PET-MAD ranked its faces and endings, and with D3 chose the arrangement, and but for magnetic metals and some other magnets set the film's thinning and inner displacements and each slab's far face, which DFT holds as they are. r²SCAN+rVV10 in our DFT code (PAW, 480 eV, dipole correction) relaxed up to 6 Å on each side of the interface, and the same atoms of each slab alone, for up to three pairs of endings. The values are those of the pair with the highest work of separation less the cost of its two cuts, which is the potential's less what the bare slabs gain in DFT. Band edges are those of the unstrained bulk crystals in HSE06, plus any spin–orbit shift from r²SCAN in VASP, lined up by the atoms' potentials in each slab's middle, and followed to the interface along any field there.", "check_against_measurements": {"summary": "The valence offsets were compared with published measurements on 103 pairs, whatever face was measured, and the conduction offsets on 40, many of them derived from measured gaps. They were 0.91 and 0.93 eV off (root mean square). Half of the valence offsets were within 0.38 eV, but 19 missed by over 1 eV, and the worst by 3.9 eV. Sorted afterwards, those with a face that is said to be made neutral by a partly filled plane, or with a warning of a field, did no better than predicting no change, and those with a gap of over 6 eV were about 1.2 eV off. The work and the dipole are unchecked. About a fifth of the library was added after this comparison: most of its magnets, ordered alloys and semimetals, every crystal of over 24 atoms, and those with Pr, Nd or a noble gas.", "properties": {"valence offset": {"bar": "missed, with a mean error in a change of 0.92 eV, against a bar of 0.35 and 1.76 for predicting no change", "least_change_taken_as_resolved": "0.95 eV"}, "conduction offset": {"bar": "missed, with a mean error in a change of 0.70 eV, against a bar of 0.35 and 1.42 for predicting no change", "least_change_taken_as_resolved": "0.95 eV"}}}, "known_limit": "Our DFT code often warns that a k-mesh, which is shifted off Γ, lacks the crystal's symmetry. For 107 bulk crystals with that warning, the HSE06 gaps were within 0.1 eV of VASP's. Its effect on the slabs is untested.", "warnings": ["Nothing tests how far the two crystals would react in time, or whether this interface could be grown. Other faces, endings or oxygen contents can give very different values."], "caution": "Some of these results are doubtful; see the notes after them.", "substrate": {"formula": "NbFeSb", "space_group": "F-43m", "lattice_lengths_A": [5.91, 5.91, 5.91], "face": "(110)", "cells_in_the_ending": 1, "outer_planes_before_relaxing": "NbFeSb, NbFeSb at 2.1 Å", "on_the_relaxed_bare_face": "each element's outermost atom lies at a depth of 0.0 Å for Sb, 0.3 Å for Nb and 0.3 Å for Fe", "hse06_gap_eV": 1.26, "r2scan_rvv10_gap_without_spin_orbit_coupling_eV": 0.75, "spin_orbit_coupling_included": true, "bare_ionisation_energy_eV": 4.69, "bare_electron_affinity_eV": 3.44}, "film": {"formula": "AgAlSe2", "space_group": "I-42d", "lattice_lengths_A": [5.976, 5.976, 10.875], "face": "(101)", "cells_in_the_ending": 1, "outer_planes_before_relaxing": "Ag, Se at 0.7 Å, Ag at 1.3 Å, Se at 2.2 Å", "on_the_relaxed_bare_face": "each element's outermost atom lies at a depth of 0.0 Å for Se, 0.6 Å for Ag and 2.2 Å for Al", "note": "The lattice lengths are the unstrained crystal's, and the bare levels the strained film's.", "hse06_gap_eV": 2.31, "r2scan_rvv10_gap_without_spin_orbit_coupling_eV": 1.78, "spin_orbit_coupling_included": true, "bare_ionisation_energy_eV": 6.17, "bare_electron_affinity_eV": 3.85}, "fit": "2 cells of AgAlSe₂(101) on 3 of NbFeSb(110), with [010] along [001], in 74.1 Å² and 163 atoms; the film is strained by +1.0% and −1.1% in the plane and +0.2% along its normal", "values": {"valence_offset_eV": -0.98, "conduction_offset_eV": 0.07, "work_of_separation_J_per_m2": 1.49, "shortest_distance_across_A": 2.42, "interface_dipole_eV": 0.49, "alignment": "between types I and II, as the two conduction edges are nearly level"}, "standard_errors": {"work_of_separation_J_per_m2": 0.06, "valence_offset_eV": 0.05, "conduction_offset_eV": 0.05, "interface_dipole_eV": 0.07, "shortest_distance_across_A": 0.04}, "definitions": {"valence_offset_eV": "The film's valence edge less the substrate's.", "conduction_offset_eV": "The film's conduction edge less the substrate's.", "work_of_separation_J_per_m2": "The energy to part the interface into two relaxed slabs, with the film still strained.", "shortest_distance_across_A": "The shortest distance between an atom of the substrate and one of the film.", "interface_dipole_eV": "How far joining raises the film's levels against the substrate's, from where a common vacuum level puts them.", "standard_errors": "Rough allowances for tied endings, a field in a slab, charge in r²SCAN's bands or a semimetal's gap on the k-mesh. They aren't statistical, and leave out the method's own error."}, "search": ["the learned potential PET-MAD, with D3's dispersion, relaxed 32 placings of 2 pairs of endings, and has a work of separation of 1.51 J/m² for this one", "NbFeSb ends, before relaxing and in one cell of its face, in NbFeSb, NbFeSb at 2.1 Å", "AgAlSe₂ ends, before relaxing and in one cell of its face, in Ag, Se at 0.7 Å, Ag at 1.3 Å, Se at 2.2 Å"], "other_endings": ["in the same DFT with AgAlSe₂ ending in Se, Al at 0.5 Å, Se at 1.1 Å, Al at 1.8 Å, which ranks 0.12 J/m² behind: valence offset −1.09 eV, conduction offset −0.04 eV, dipole +0.62 eV and work of separation 1.38 J/m², with a bare ionisation energy of 6.41 eV for AgAlSe₂ and Al–Fe nearest across (its joined cell's furthest atom, of Se, moved 0.73 Å; less sure, for a field in a slab, next to no gap in the joined cell and states deep in a bare slab's gap)", "another pair of endings ties with the first, in this ranking or in the potential's alone, so its values could have come first"], "bonding": "shortest distance across 2.42 Å (Se–Fe, the film's atom first); contacts within 1.17 times their covalent radii and 0.7 Å of both atoms' shortest: Se–Fe 1.3 per nm² at 2.42 Å, Se–Nb 2.7 per nm² at 2.60–2.75 Å, Ag–Fe 4.0 per nm² at 2.61–2.83 Å, Ag–Nb 4.0 per nm² at 2.79–2.97 Å, Ag–Sb 6.7 per nm² at 2.79–3.26 Å, Se–Sb 1.3 per nm² at 2.98 Å", "structure": {"cell_A": [[0.0, 5.91, 0.0], [-12.538, 0.0, 0.0], [0.0, 0.0, 56.0]], "symbols": "Nb Fe Sb Nb Fe Sb Nb Fe Sb Nb Fe Sb Nb Fe Sb Nb Fe Sb Nb Fe Sb Nb Fe Sb Nb Fe Sb Nb Fe Sb Nb Fe Sb Nb Fe Sb Nb Fe Sb Nb Fe Sb Nb Fe Sb Nb Fe Sb Nb Fe Sb Nb Fe Sb Nb Fe Sb Nb Fe Sb Nb Fe Sb Nb Fe Sb Nb Fe Sb Nb Fe Sb Nb Fe Sb Nb Fe Sb Nb Fe Sb Nb Fe Sb Nb Fe Sb Nb Fe Sb Nb Fe Sb Nb Fe Sb Nb Fe Sb Se Al Se Al Se Ag Se Ag Se Al Se Al Se Ag Se Ag Se Al Se Al Se Ag Se Ag Se Al Se Al Se Ag Se Ag Se Al Se Al Se Ag Se Ag Se Al Se Al Se Ag Se Ag Se Al Se Al Se Ag Se Ag Se Al Se Al Se Ag Se Ag", "substrate_atoms": 99, "positions_from_the_learned_potential_A": [[-8.36, 0.05, 6.95], [-6.27, 1.48, 7.01], [-8.36, 3.04, 6.66], [-6.27, 2.96, 8.86], [-8.36, 4.49, 8.92], [-6.27, 0.0, 8.99], [-8.36, 0.02, 11.05], [-6.27, 1.49, 11.06], [-8.36, 2.97, 10.99], [-6.27, 2.96, 13.11], [-8.36, 4.43, 13.11], [-6.27, 5.91, 13.11], [-8.36, 0.0, 15.2], [-6.27, 1.48, 15.2], [-8.36, 2.96, 15.2], [-6.27, 2.96, 17.29], [-8.36, 4.43, 17.29], [-6.27, 0.0, 17.29], [-8.36, 0.0, 19.38], [-6.27, 1.48, 19.38], [-8.36, 2.96, 19.38], [-6.27, 2.96, 21.47], [-8.36, 4.43, 21.47], [-6.27, 0.0, 21.47], [-8.36, 5.91, 23.55], [-6.27, 1.48, 23.54], [-8.36, 2.95, 23.58], [-6.23, 2.93, 25.68], [-8.36, 4.42, 25.68], [-6.27, 5.87, 25.61], [-8.3, 5.9, 27.78], [-6.25, 1.46, 27.56], [-8.42, 2.78, 27.62], [-4.18, 0.05, 6.95], [-2.09, 1.48, 7.01], [-4.18, 3.04, 6.66], [-2.09, 2.96, 8.86], [-4.18, 4.49, 8.92], [-2.09, 0.0, 8.99], [-4.18, 0.02, 11.05], [-2.09, 1.49, 11.06], [-4.18, 2.97, 10.99], [-2.09, 2.96, 13.11], [-4.18, 4.43, 13.11], [-2.09, 5.91, 13.11], [-4.18, 0.0, 15.2], [-2.09, 1.48, 15.2], [-4.18, 2.96, 15.2], [-2.09, 2.96, 17.29], [-4.18, 4.43, 17.29], [-2.09, 0.0, 17.29], [-4.18, 0.0, 19.38], [-2.09, 1.48, 19.38], [-4.18, 2.96, 19.38], [-2.09, 2.96, 21.47], [-4.18, 4.43, 21.47], [-2.09, 0.0, 21.47], [-4.17, 0.01, 23.56], [-2.09, 1.49, 23.53], [-4.17, 2.97, 23.58], [-2.08, 3.01, 25.69], [-4.16, 4.5, 25.68], [-2.09, 0.05, 25.64], [-4.16, 0.18, 27.7], [-2.11, 1.57, 27.65], [-4.16, 3.11, 27.88], [-0.0, 0.05, 6.95], [-10.45, 1.48, 7.01], [-0.0, 3.04, 6.66], [-10.45, 2.96, 8.86], [-12.54, 4.49, 8.92], [-10.45, 0.0, 8.99], [-12.54, 0.02, 11.05], [-10.45, 1.49, 11.06], [-0.0, 2.97, 10.99], [-10.45, 2.96, 13.11], [0.0, 4.43, 13.11], [-10.45, 5.91, 13.11], [-12.54, 0.0, 15.2], [-10.45, 1.48, 15.2], [0.0, 2.96, 15.2], [-10.45, 2.96, 17.29], [-12.54, 4.43, 17.29], [-10.45, 0.0, 17.29], [0.0, 0.0, 19.38], [-10.45, 1.48, 19.38], [-12.54, 2.96, 19.38], [-10.45, 2.96, 21.47], [0.0, 4.43, 21.47], [-10.45, 0.0, 21.47], [-0.0, 0.01, 23.56], [-10.45, 1.47, 23.55], [-0.02, 2.96, 23.56], [-10.51, 2.93, 25.64], [-0.01, 4.47, 25.62], [-10.43, 5.87, 25.64], [-0.03, 0.14, 27.7], [-10.47, 1.36, 27.66], [-12.5, 3.09, 27.84], [-2.94, 3.67, 49.34], [-1.21, 2.65, 48.22], [-11.63, 3.59, 48.51], [-9.84, 2.24, 47.67], [-1.62, 0.65, 47.07], [-12.06, 5.05, 46.38], [-10.31, 1.01, 45.65], [-2.1, 2.28, 45.05], [-0.08, 3.74, 44.15], [-10.78, 2.28, 43.69], [-2.59, 0.58, 43.04], [-0.66, 5.23, 42.38], [-11.38, 0.79, 41.91], [-3.08, 2.27, 41.06], [-1.15, 3.96, 40.41], [-11.74, 2.28, 39.76], [-3.44, 0.79, 38.9], [-1.61, 5.23, 38.44], [-12.22, 0.58, 37.79], [-10.29, 5.23, 37.13], [-2.2, 3.75, 36.66], [-0.17, 2.27, 35.81], [-10.77, 3.96, 35.16], [-2.6, 5.17, 34.46], [-0.59, 0.76, 33.62], [-11.31, 5.18, 33.19], [-3.02, 3.5, 32.4], [-1.18, 2.06, 31.69], [-11.85, 3.63, 31.43], [-3.82, 4.68, 30.19], [-1.77, 0.55, 29.79], [-10.64, 5.05, 29.43], [-9.21, 0.72, 49.34], [-7.48, 5.6, 48.22], [-5.36, 0.63, 48.51], [-3.57, 5.2, 47.67], [-7.89, 3.61, 47.07], [-5.79, 2.1, 46.38], [-4.05, 3.97, 45.65], [-8.37, 5.24, 45.05], [-6.34, 0.79, 44.15], [-4.52, 5.23, 43.69], [-8.86, 3.54, 43.04], [-6.93, 2.28, 42.38], [-5.11, 3.75, 41.91], [-9.35, 5.23, 41.06], [-7.41, 1.0, 40.41], [-5.47, 5.24, 39.76], [-9.71, 3.74, 38.9], [-7.88, 2.28, 38.44], [-5.95, 3.54, 37.79], [-4.03, 2.28, 37.13], [-8.47, 0.79, 36.66], [-6.44, 5.23, 35.81], [-4.51, 1.0, 35.16], [-8.8, 2.35, 34.59], [-6.8, 3.76, 33.66], [-4.92, 2.31, 33.22], [-9.45, 0.73, 32.62], [-7.44, 5.47, 32.12], [-5.46, 0.74, 31.52], [-10.22, 1.75, 30.23], [-8.01, 4.51, 30.02], [-6.11, 2.67, 29.92]], "relaxed_positions_A": [[-8.36, 0.05, 6.95], [-6.27, 1.48, 7.01], [-8.36, 3.04, 6.66], [-6.27, 2.96, 8.86], [-8.36, 4.49, 8.92], [-6.27, 0.0, 8.99], [-8.36, 0.02, 11.05], [-6.27, 1.49, 11.06], [-8.36, 2.97, 10.99], [-6.27, 2.96, 13.11], [-8.36, 4.43, 13.11], [-6.27, 5.91, 13.11], [-8.36, 0.0, 15.2], [-6.27, 1.48, 15.2], [-8.36, 2.96, 15.2], [-6.27, 2.96, 17.29], [-8.36, 4.43, 17.29], [-6.27, 0.0, 17.29], [-8.36, 0.0, 19.38], [-6.27, 1.48, 19.38], [-8.36, 2.96, 19.38], [-6.27, 2.96, 21.47], [-8.36, 4.43, 21.47], [-6.27, 0.0, 21.47], [-8.36, 5.9, 23.56], [-6.27, 1.46, 23.56], [-8.35, 2.95, 23.59], [-6.2, 2.87, 25.7], [-8.37, 4.38, 25.76], [-6.27, 5.81, 25.63], [-8.37, 5.88, 27.76], [-6.24, 1.46, 27.55], [-8.4, 2.75, 27.65], [-4.18, 0.05, 6.95], [-2.09, 1.48, 7.01], [-4.18, 3.04, 6.66], [-2.09, 2.96, 8.86], [-4.18, 4.49, 8.92], [-2.09, 0.0, 8.99], [-4.18, 0.02, 11.05], [-2.09, 1.49, 11.06], [-4.18, 2.97, 10.99], [-2.09, 2.96, 13.11], [-4.18, 4.43, 13.11], [-2.09, 5.91, 13.11], [-4.18, 0.0, 15.2], [-2.09, 1.48, 15.2], [-4.18, 2.96, 15.2], [-2.09, 2.96, 17.29], [-4.18, 4.43, 17.29], [-2.09, 0.0, 17.29], [-4.18, 0.0, 19.38], [-2.09, 1.48, 19.38], [-4.18, 2.96, 19.38], [-2.09, 2.96, 21.47], [-4.18, 4.43, 21.47], [-2.09, 0.0, 21.47], [-4.18, 0.01, 23.55], [-2.1, 1.49, 23.53], [-4.17, 2.97, 23.58], [-2.08, 2.98, 25.68], [-4.15, 4.47, 25.7], [-2.08, 0.02, 25.6], [-4.11, 0.16, 27.7], [-2.11, 1.5, 27.63], [-4.12, 3.08, 27.88], [-0.0, 0.05, 6.95], [-10.45, 1.48, 7.01], [-0.0, 3.04, 6.66], [-10.45, 2.96, 8.86], [-12.54, 4.49, 8.92], [-10.45, 0.0, 8.99], [-12.54, 0.02, 11.05], [-10.45, 1.49, 11.06], [-0.0, 2.97, 10.99], [-10.45, 2.96, 13.11], [0.0, 4.43, 13.11], [-10.45, 5.91, 13.11], [-12.54, 0.0, 15.2], [-10.45, 1.48, 15.2], [0.0, 2.96, 15.2], [-10.45, 2.96, 17.29], [-12.54, 4.43, 17.29], [-10.45, 0.0, 17.29], [0.0, 0.0, 19.38], [-10.45, 1.48, 19.38], [-12.54, 2.96, 19.38], [-10.45, 2.96, 21.47], [0.0, 4.43, 21.47], [-10.45, 0.0, 21.47], [-0.0, 0.0, 23.54], [-10.44, 1.46, 23.56], [-0.01, 2.95, 23.55], [-10.52, 2.9, 25.66], [-0.02, 4.45, 25.62], [-10.45, 5.84, 25.61], [-0.05, 0.09, 27.69], [-10.46, 1.34, 27.64], [-12.5, 3.07, 27.83], [-2.96, 3.7, 49.35], [-1.23, 2.68, 48.23], [-11.65, 3.62, 48.52], [-9.86, 2.27, 47.68], [-1.64, 0.68, 47.07], [-12.08, 5.08, 46.38], [-10.33, 1.04, 45.66], [-2.12, 2.31, 45.06], [-0.1, 3.77, 44.16], [-10.8, 2.3, 43.7], [-2.61, 0.61, 43.05], [-0.68, 5.26, 42.39], [-11.4, 0.82, 41.92], [-3.1, 2.3, 41.07], [-1.16, 3.99, 40.42], [-11.76, 2.31, 39.76], [-3.46, 0.82, 38.91], [-1.63, 5.26, 38.45], [-12.24, 0.61, 37.8], [-10.31, 5.26, 37.14], [-2.22, 3.78, 36.67], [-0.19, 2.3, 35.82], [-10.79, 3.99, 35.17], [-2.62, 5.18, 34.45], [-0.62, 0.79, 33.65], [-11.34, 5.21, 33.2], [-3.04, 3.51, 32.4], [-1.19, 2.08, 31.69], [-11.86, 3.66, 31.47], [-3.79, 4.67, 30.15], [-1.74, 0.53, 29.81], [-10.66, 5.12, 29.49], [-9.23, 0.74, 49.35], [-7.5, 5.63, 48.23], [-5.38, 0.66, 48.52], [-3.59, 5.23, 47.68], [-7.91, 3.64, 47.07], [-5.81, 2.13, 46.38], [-4.06, 4.0, 45.66], [-8.39, 5.27, 45.06], [-6.36, 0.82, 44.16], [-4.53, 5.26, 43.7], [-8.88, 3.57, 43.05], [-6.95, 2.3, 42.39], [-5.13, 3.78, 41.92], [-9.37, 5.26, 41.07], [-7.43, 1.03, 40.42], [-5.49, 5.27, 39.76], [-9.73, 3.77, 38.91], [-7.9, 2.3, 38.45], [-5.97, 3.57, 37.8], [-4.04, 2.3, 37.14], [-8.49, 0.82, 36.67], [-6.46, 5.26, 35.82], [-4.53, 1.03, 35.17], [-8.83, 2.36, 34.57], [-6.82, 3.79, 33.66], [-4.95, 2.33, 33.2], [-9.48, 0.75, 32.6], [-7.47, 5.49, 32.11], [-5.5, 0.77, 31.49], [-10.23, 1.85, 30.19], [-7.97, 4.58, 29.97], [-6.06, 2.74, 29.87]], "largest_force_eV_per_A": 0.042}, "notes_on_the_results": {"warnings": ["Alone, the slab of NbFeSb has states deep in its gap, as a face that isn't fully reconstructed does. Its bare levels, the dipole and the work may therefore be far from a real surface's, and so may the line-up where the crystals hardly bond.", "The joined cell has next to no gap in r²SCAN, so the offsets depend on how the states there are filled.", "The joined cell has rearranged, moving an atom of Ag in AgAlSe₂ by 1.6 Å, and another search could end elsewhere."]}, "run_times": ["structure search with the learned potential PET-MAD and D3 (163 atoms): 314 s on 16 vCPUs (AMD EPYC).", "r²SCAN+rVV10 potentials and edges of a bulk crystal in our DFT code, 2 runs (3 to 8 atoms): 3 to 6 s each on 16 vCPUs (AMD EPYC).", "HSE06 band edges of a bulk crystal in our DFT code, 2 runs (3 to 8 atoms): 9 to 11 s each on 16 vCPUs (AMD EPYC).", "r²SCAN+rVV10 relaxation of a slab in our DFT code, 5 runs (64 to 163 atoms): 59 to 1,521 s each on 16 vCPUs (AMD EPYC).", "r²SCAN+rVV10 single point of a slab in our DFT code, 5 runs (64 to 163 atoms): 84 to 398 s each on 16 vCPUs (AMD EPYC)."]}